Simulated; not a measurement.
{"formula": "Fe4Co8Al3Si", "space_group": "R-3m", "property": "Bader charges", "method": {"name": "r²SCAN, with Bader's analysis of the density", "program": "our DFT code", "known_error": "In our tests on over 100 crystals, our DFT code's and VASP's mean charges of an element differed by 0.01 e in the median, and by about 0.3 e at most, in perchlorates, where our DFT code's match a calculation with all the electrons."}, "notes": ["Sites are numbered by element in the order of the structure's list, and are given only where an element's atoms differ by 0.05 e or more.", "A Bader charge is not an oxidation state: in a salt it's usually smaller, and in an alloy it also counts how the atoms share the space.", "Our own script averages the atoms' charges, and gives any maximum of the density on a bond between two like atoms of a non-metal or metalloid to those atoms.", "Electrons between the atoms, as in an electride, count as an atom's unless the density has a maximum there.", "The remaining notes are on the crystal's structure and ground state.", "r²SCAN can give a metal moments that are too large, or that the real one lacks, and can choose the wrong order."], "structure": {"cell": {"a": 3.99, "c": 39.101}, "sites": [["Fe", "6c", 0, 0, 0.1248], ["Fe", "6c", 0, 0, 0.3752], ["Co", "6c", 0, 0, 0.0629], ["Co", "6c", 0, 0, 0.1863], ["Co", "6c", 0, 0, 0.3124], ["Co", "6c", 0, 0, 0.4393], ["Al", "3a", 0, 0, 0], ["Al", "6c", 0, 0, 0.2497], ["Si", "3b", 0, 0, 0.5]], "relaxed_in": "r²SCAN", "starting_structure": "a guess, made by putting other elements into another crystal's structure, and relaxing or resizing it with learned potentials"}, "values": {"mean_charges_e": {"Fe": 0.29, "Co": -0.89, "Al": 1.95, "Si": 0.13}, "charges_of_unlike_sites_e": {"Fe1": 0.34, "Fe2": 0.23, "Co1": -1.11, "Co2": -0.46, "Co3": -1.1, "Co4": -0.88}, "mean_basin_volumes_Å3": {"Fe": 10.6, "Co": 13.7, "Al": 5.2, "Si": 11.8}}, "ground_state": {"method": "r²SCAN", "program": "our DFT code", "energy_above_hull_meV_per_atom": 0, "magnetic_order": "ferromagnetic"}, "run_times": {"this_property": ["Our DFT code, r²SCAN single point with Bader charges (16 atoms, 1,352 k-points, spin-polarised): 85 s on 16 vCPUs (AMD EPYC)."]}}